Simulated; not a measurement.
{"series": "The (100) films of Al3Sc (L12) with both faces ending in Al, with O on the upper face", "what_changes": "the thickness", "about": "These values are gathered from the members' own records, and the series may have further members that aren't given here. A pair of members is compared in the methods that have both. The methods disagree on it if two put it in opposite orders, each by more than any stated margin, and it's otherwise too close to tell if one is within that margin. Signs are counted likewise. A percentage is null where the mean size is within the margin. Agreement between methods doesn't show that they're right.", "quantities": [{"quantity": "the ballistic conductance per area along [010], in 1/(fΩ m²)", "methods_and_checks": ["Plane-wave DFT in VASP, for perfect, free-standing cuts through the crystal, relaxed in r²SCAN, and scaled to each other method's lattice. The cover has one atom in each repeat of the bare film, or 6.0 per nm². It's perfectly ordered, so it changes the bands but scatters nothing. Its atoms lie 4.1 Å apart, in rows that are 4.1 Å apart and run at 0° to [010] and 45° to [011]. Sizes are nominal. The ballistic conductance counts the open channels at 300 K, and isn't a resistivity. It hasn't been checked against measurements."], "members": [{"member": "0.61 nm, of Al5ScO", "r²SCAN": 0.579, "PBEsol": 0.583, "RPBE": 0.583}, {"member": "1.02 nm, of Al8Sc2O", "r²SCAN": 0.435, "PBEsol": 0.431, "RPBE": 0.429}], "agreement": {"margin": 0.02, "all methods": {"on_each_member's_sign": {"agree": 2, "disagree": 0}, "on_each_pair's_order": {"agree": 1, "disagree": 0}}, "PBEsol against r²SCAN": {"on_each_member's_sign": {"agree": 2, "disagree": 0}, "on_each_pair's_order": {"agree": 1, "disagree": 0}, "mean_difference": 0.0, "mean_absolute_difference_as_percent_of_the_mean_size": 0.8, "mean_absolute_difference_in_changes_between_members_as_percent_of_their_mean_size": 5.6}, "RPBE against r²SCAN": {"on_each_member's_sign": {"agree": 2, "disagree": 0}, "on_each_pair's_order": {"agree": 1, "disagree": 0}, "mean_difference": -0.001, "mean_absolute_difference_as_percent_of_the_mean_size": 1.0, "mean_absolute_difference_in_changes_between_members_as_percent_of_their_mean_size": 6.9}}}, {"quantity": "the ballistic conductance per area along [011], in 1/(fΩ m²)", "methods_and_checks": ["Plane-wave DFT in VASP, for perfect, free-standing cuts through the crystal, relaxed in r²SCAN, and scaled to each other method's lattice. The cover has one atom in each repeat of the bare film, or 6.0 per nm². It's perfectly ordered, so it changes the bands but scatters nothing. Its atoms lie 4.1 Å apart, in rows that are 4.1 Å apart and run at 0° to [010] and 45° to [011]. Sizes are nominal. The ballistic conductance counts the open channels at 300 K, and isn't a resistivity. It hasn't been checked against measurements."], "members": [{"member": "0.61 nm, of Al5ScO", "r²SCAN": 0.489, "PBEsol": 0.488, "RPBE": 0.477}, {"member": "1.02 nm, of Al8Sc2O", "r²SCAN": 0.451, "PBEsol": 0.453, "RPBE": 0.442}], "agreement": {"margin": 0.02, "all methods": {"on_each_member's_sign": {"agree": 2, "disagree": 0}, "on_each_pair's_order": {"agree": 1, "disagree": 0}}, "PBEsol against r²SCAN": {"on_each_member's_sign": {"agree": 2, "disagree": 0}, "on_each_pair's_order": {"agree": 1, "disagree": 0}, "mean_difference": 0.0005, "mean_absolute_difference_as_percent_of_the_mean_size": 0.3, "mean_absolute_difference_in_changes_between_members_as_percent_of_their_mean_size": 7.9}, "RPBE against r²SCAN": {"on_each_member's_sign": {"agree": 2, "disagree": 0}, "on_each_pair's_order": {"agree": 1, "disagree": 0}, "mean_difference": -0.0105, "mean_absolute_difference_as_percent_of_the_mean_size": 2.2, "mean_absolute_difference_in_changes_between_members_as_percent_of_their_mean_size": 7.9}}}, {"quantity": "the adsorption energy over half a molecule, in eV", "methods_and_checks": ["Plane-wave DFT in VASP, for perfect, free-standing cuts through the crystal, relaxed in r²SCAN, and scaled to each other method's lattice. The cover has one atom in each repeat of the bare film, or 6.0 per nm². It's perfectly ordered, so it changes the bands but scatters nothing. Its atoms lie 4.1 Å apart, in rows that are 4.1 Å apart and run at 0° to [010] and 45° to [011]. Sizes are nominal. The ballistic conductance counts the open channels at 300 K, and isn't a resistivity. It hasn't been checked against measurements."], "members": [{"member": "0.61 nm, of Al5ScO", "r²SCAN": -4.03, "PBEsol": -3.87, "RPBE": -3.57}, {"member": "1.02 nm, of Al8Sc2O", "r²SCAN": -4.01, "PBEsol": -3.85, "RPBE": -3.55}], "agreement": {"margin": 0.03, "all methods": {"on_each_member's_sign": {"agree": 2, "disagree": 0}, "on_each_pair's_order": {"agree": 0, "disagree": 0, "too_close_to_tell": 1}}, "PBEsol against r²SCAN": {"on_each_member's_sign": {"agree": 2, "disagree": 0}, "on_each_pair's_order": {"agree": 0, "disagree": 0, "too_close_to_tell": 1}, "mean_difference": 0.16, "mean_absolute_difference_as_percent_of_the_mean_size": 4.0, "mean_absolute_difference_in_changes_between_members_as_percent_of_their_mean_size": null}, "RPBE against r²SCAN": {"on_each_member's_sign": {"agree": 2, "disagree": 0}, "on_each_pair's_order": {"agree": 0, "disagree": 0, "too_close_to_tell": 1}, "mean_difference": 0.46, "mean_absolute_difference_as_percent_of_the_mean_size": 11.4, "mean_absolute_difference_in_changes_between_members_as_percent_of_their_mean_size": null}}}]}